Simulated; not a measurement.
{"material": "P6₃/mmc BN(0001) on P4₁2₁2 TeO₂(101)", "family": "junctions of semiconductors and insulators", "design": {"substrate": "TeO2", "film": "BN", "fit": 1}, "method": "One abrupt interface between two stoichiometric slabs in vacuum, at 0 K, with the film strained to the substrate. Indices are on the axes of each space group's standard setting. Each crystal was relaxed beforehand in r²SCAN+rVV10 in VASP. The learned potential PET-MAD ranked its faces and endings, and with D3 chose the arrangement, and but for magnetic metals and some other magnets set the film's thinning and inner displacements and each slab's far face, which DFT holds as they are. r²SCAN+rVV10 in our DFT code (PAW, 480 eV, dipole correction) relaxed up to 6 Å on each side of the interface, and the same atoms of each slab alone, for up to three pairs of endings. The values are those of the pair with the highest work of separation less the cost of its two cuts, which is the potential's less what the bare slabs gain in DFT. Band edges are those of the unstrained bulk crystals in HSE06, plus any spin–orbit shift from r²SCAN in VASP, lined up by the atoms' potentials in each slab's middle, and followed to the interface along any field there.", "check_against_measurements": {"summary": "The valence offsets were compared with published measurements on 103 pairs, whatever face was measured, and the conduction offsets on 40, many of them derived from measured gaps. They were 0.91 and 0.93 eV off (root mean square). Half of the valence offsets were within 0.38 eV, but 19 missed by over 1 eV, and the worst by 3.9 eV. Sorted afterwards, those with a face that is said to be made neutral by a partly filled plane, or with a warning of a field, did no better than predicting no change, and those with a gap of over 6 eV were about 1.2 eV off. The work and the dipole are unchecked. About a fifth of the library was added after this comparison: most of its magnets, ordered alloys and semimetals, every crystal of over 24 atoms, and those with Pr, Nd or a noble gas.", "properties": {"valence offset": {"bar": "missed, with a mean error in a change of 0.92 eV, against a bar of 0.35 and 1.76 for predicting no change", "least_change_taken_as_resolved": "0.95 eV"}, "conduction offset": {"bar": "missed, with a mean error in a change of 0.70 eV, against a bar of 0.35 and 1.42 for predicting no change", "least_change_taken_as_resolved": "0.95 eV"}}}, "warnings": ["Nothing tests how far the two crystals would react in time, or whether this interface could be grown. Other faces, endings or oxygen contents can give very different values."], "substrate": {"formula": "TeO2", "space_group": "P4_12_12", "lattice_lengths_A": [4.776, 4.776, 7.6], "face": "(101)", "cells_in_the_ending": 1, "outer_planes_before_relaxing": "TeO₂, TeO at 0.9 Å, O at 1.2 Å, TeO at 1.7 Å", "on_the_relaxed_bare_face": "each element's outermost atom lies at a depth of 0.0 Å for O and 0.1 Å for Te", "hse06_gap_eV": 4.13, "r2scan_rvv10_gap_without_spin_orbit_coupling_eV": 3.46, "spin_orbit_coupling_included": true, "bare_ionisation_energy_eV": 7.07, "bare_electron_affinity_eV": 2.94}, "film": {"formula": "BN", "space_group": "P6_3/mmc", "lattice_lengths_A": [2.502, 2.502, 6.471], "face": "(0001)", "cells_in_the_ending": 1, "outer_planes_before_relaxing": "BN, BN at 3.2 Å", "on_the_relaxed_bare_face": "each element's outermost atom lies at a depth of 0.0 Å for B and 0.0 Å for N", "note": "The lattice lengths are the unstrained crystal's, and the bare levels the strained film's.", "hse06_gap_eV": 5.52, "r2scan_rvv10_gap_without_spin_orbit_coupling_eV": 4.72, "spin_orbit_coupling_included": false, "bare_ionisation_energy_eV": 6.54, "bare_electron_affinity_eV": 1.02}, "fit": "8 cells of BN(0001) on 1 of TeO₂(101), with [11-20] along [010], in 42.9 Å² and 156 atoms; the film is strained by +3.5% and −4.6% in the plane and +0.4% along its normal", "values": {"valence_offset_eV": 0.32, "conduction_offset_eV": 1.71, "work_of_separation_J_per_m2": 0.31, "shortest_distance_across_A": 3.09, "interface_dipole_eV": -0.21, "alignment": "staggered (type II), with the lower conduction edge in TeO₂ and the higher valence edge in BN"}, "standard_errors": {}, "definitions": {"valence_offset_eV": "The film's valence edge less the substrate's.", "conduction_offset_eV": "The film's conduction edge less the substrate's.", "work_of_separation_J_per_m2": "The energy to part the interface into two relaxed slabs, with the film still strained.", "shortest_distance_across_A": "The shortest distance between an atom of the substrate and one of the film.", "interface_dipole_eV": "How far joining raises the film's levels against the substrate's, from where a common vacuum level puts them."}, "search": ["the learned potential PET-MAD, with D3's dispersion, relaxed 32 placings, and has a work of separation of 0.35 J/m² for this one", "TeO₂ ends, before relaxing and in one cell of its face, in TeO₂, TeO at 0.9 Å, O at 1.2 Å, TeO at 1.7 Å", "BN ends, before relaxing and in one cell of its face, in BN, BN at 3.2 Å"], "other_endings": [], "bonding": "shortest distance across 3.09 Å (B–O, the film's atom first); contacts within 1.17 times their covalent radii and 0.7 Å of both atoms' shortest: none", "structure": {"cell_A": [[4.776, 0.0, 0.0], [0.0, 8.976, 0.0], [0.0, 0.0, 51.84]], "symbols": "Te O O O Te O O Te O O O Te Te O O O Te O O Te O O O Te Te O O O Te O O Te O O O Te Te O O O Te O O Te O O O Te Te O O O Te O O Te O O O Te B N B N B N B N B N B N B N B N B N B N B N B N B N B N B N B N B N B N B N B N B N B N B N B N B N B N B N B N B N B N B N B N B N B N B N B N B N B N B N B N B N B N B N B N B N B N B N B N", "substrate_atoms": 60, "positions_from_the_learned_potential_A": [[4.73, 7.47, 6.8], [0.72, 5.41, 6.94], [3.87, 0.23, 6.7], [4.03, 2.97, 7.2], [2.68, 1.7, 7.53], [3.37, 6.71, 7.88], [1.03, 8.15, 8.28], [0.17, 4.39, 8.42], [1.56, 3.12, 8.68], [1.62, 5.57, 9.57], [3.11, 1.05, 9.26], [2.27, 7.32, 9.56], [4.69, 1.4, 10.71], [0.66, 7.74, 10.87], [4.13, 3.18, 10.92], [3.63, 5.8, 11.43], [2.5, 4.29, 11.73], [3.54, 0.51, 11.93], [1.16, 1.86, 12.35], [0.11, 7.05, 12.56], [1.23, 5.57, 12.84], [1.73, 8.14, 13.37], [3.04, 3.69, 13.43], [2.28, 0.96, 13.57], [4.67, 3.95, 14.76], [0.66, 1.22, 14.9], [4.12, 5.74, 14.96], [3.62, 8.32, 15.49], [2.5, 6.83, 15.77], [3.54, 3.05, 15.98], [1.16, 4.4, 16.4], [0.11, 0.62, 16.6], [1.23, 8.11, 16.89], [1.73, 1.71, 17.41], [3.04, 6.23, 17.47], [2.28, 3.5, 17.61], [4.67, 6.49, 18.81], [0.66, 3.76, 18.94], [4.12, 8.29, 19.01], [3.62, 1.88, 19.53], [2.5, 0.4, 19.82], [3.54, 5.59, 20.02], [1.16, 6.94, 20.44], [0.11, 3.17, 20.67], [1.23, 1.66, 20.97], [1.75, 4.26, 21.46], [3.05, 8.69, 21.5], [2.3, 6.05, 21.66], [4.68, 0.15, 22.77], [0.75, 6.37, 23.13], [4.0, 1.88, 22.82], [3.94, 4.34, 23.74], [2.55, 3.08, 23.99], [3.49, 8.27, 24.08], [1.03, 0.73, 24.45], [0.31, 5.77, 24.88], [1.61, 4.45, 25.26], [1.56, 7.19, 25.65], [3.12, 2.05, 25.46], [2.39, 8.95, 25.53], [4.35, 7.98, 45.14], [0.76, 8.75, 45.14], [0.76, 8.69, 41.8], [4.34, 7.92, 41.8], [4.34, 7.95, 38.47], [0.75, 8.72, 38.47], [0.76, 8.72, 35.22], [4.34, 7.95, 35.22], [4.37, 7.98, 31.89], [0.79, 8.75, 31.89], [0.83, 8.72, 28.58], [4.41, 7.95, 28.57], [3.15, 5.74, 45.14], [4.34, 6.51, 45.14], [4.34, 6.44, 41.8], [3.15, 5.67, 41.8], [3.14, 5.71, 38.47], [4.34, 6.48, 38.47], [4.34, 6.47, 35.22], [3.14, 5.7, 35.22], [3.18, 5.73, 31.89], [4.37, 6.5, 31.89], [4.41, 6.47, 28.53], [3.22, 5.71, 28.51], [1.96, 7.98, 45.14], [3.15, 8.75, 45.14], [3.15, 8.69, 41.8], [1.95, 7.92, 41.8], [1.95, 7.95, 38.47], [3.14, 8.72, 38.47], [3.14, 8.72, 35.22], [1.95, 7.95, 35.22], [1.98, 7.98, 31.89], [3.18, 8.75, 31.89], [3.22, 8.72, 28.61], [2.02, 7.95, 28.62], [0.76, 5.74, 45.14], [1.96, 6.51, 45.14], [1.96, 6.44, 41.8], [0.76, 5.67, 41.8], [0.75, 5.71, 38.47], [1.95, 6.48, 38.47], [1.95, 6.47, 35.22], [0.76, 5.7, 35.22], [0.79, 5.73, 31.89], [1.98, 6.5, 31.89], [2.02, 6.47, 28.53], [0.83, 5.71, 28.51], [4.35, 3.49, 45.14], [0.76, 4.26, 45.14], [0.76, 4.2, 41.8], [4.34, 3.43, 41.8], [4.34, 3.47, 38.47], [0.75, 4.24, 38.47], [0.76, 4.23, 35.22], [4.34, 3.46, 35.22], [4.37, 3.49, 31.89], [0.79, 4.26, 31.89], [0.83, 4.23, 28.5], [4.41, 3.46, 28.48], [3.15, 1.25, 45.14], [4.34, 2.02, 45.14], [4.34, 1.96, 41.8], [3.15, 1.19, 41.8], [3.14, 1.22, 38.47], [4.34, 1.99, 38.47], [4.34, 1.99, 35.22], [3.14, 1.22, 35.22], [3.18, 1.25, 31.89], [4.37, 2.02, 31.89], [4.41, 1.99, 28.51], [3.22, 1.22, 28.6], [1.96, 3.49, 45.14], [3.15, 4.26, 45.14], [3.15, 4.2, 41.8], [1.95, 3.43, 41.8], [1.95, 3.47, 38.47], [3.14, 4.24, 38.47], [3.14, 4.23, 35.22], [1.95, 3.46, 35.22], [1.98, 3.49, 31.89], [3.18, 4.26, 31.89], [3.22, 4.23, 28.5], [2.03, 3.46, 28.54], [0.76, 1.25, 45.14], [1.96, 2.02, 45.14], [1.96, 1.96, 41.8], [0.76, 1.19, 41.8], [0.75, 1.22, 38.47], [1.95, 1.99, 38.47], [1.95, 1.99, 35.22], [0.76, 1.22, 35.22], [0.79, 1.24, 31.89], [1.98, 2.02, 31.89], [2.03, 1.99, 28.55], [0.83, 1.22, 28.52]], "relaxed_positions_A": [[4.73, 7.47, 6.8], [0.72, 5.41, 6.94], [3.87, 0.23, 6.7], [4.03, 2.97, 7.2], [2.68, 1.7, 7.53], [3.37, 6.71, 7.88], [1.03, 8.15, 8.28], [0.17, 4.39, 8.42], [1.56, 3.12, 8.68], [1.62, 5.57, 9.57], [3.11, 1.05, 9.26], [2.27, 7.32, 9.56], [4.69, 1.4, 10.71], [0.66, 7.74, 10.87], [4.13, 3.18, 10.92], [3.63, 5.8, 11.43], [2.5, 4.29, 11.73], [3.54, 0.51, 11.93], [1.16, 1.86, 12.35], [0.11, 7.05, 12.56], [1.23, 5.57, 12.84], [1.73, 8.14, 13.37], [3.04, 3.69, 13.43], [2.28, 0.96, 13.57], [4.67, 3.95, 14.76], [0.66, 1.22, 14.9], [4.12, 5.74, 14.96], [3.62, 8.32, 15.49], [2.5, 6.83, 15.77], [3.54, 3.05, 15.98], [1.16, 4.4, 16.4], [0.11, 0.62, 16.6], [1.23, 8.11, 16.89], [1.73, 1.71, 17.41], [3.04, 6.23, 17.47], [2.28, 3.5, 17.61], [4.67, 6.49, 18.81], [0.66, 3.76, 18.94], [4.12, 8.29, 19.01], [3.62, 1.88, 19.53], [2.5, 0.4, 19.82], [3.54, 5.59, 20.02], [1.16, 6.94, 20.44], [0.11, 3.17, 20.66], [1.23, 1.66, 20.95], [1.74, 4.27, 21.46], [3.04, 8.7, 21.5], [2.29, 6.05, 21.65], [4.67, 0.15, 22.77], [0.73, 6.38, 23.1], [4.01, 1.88, 22.82], [3.92, 4.34, 23.72], [2.55, 3.07, 23.98], [3.48, 8.27, 24.06], [1.01, 0.7, 24.45], [0.3, 5.76, 24.84], [1.61, 4.45, 25.21], [1.55, 7.18, 25.62], [3.11, 2.06, 25.46], [2.37, 8.93, 25.52], [4.37, 7.92, 45.06], [0.79, 8.69, 45.06], [0.79, 8.63, 41.72], [4.37, 7.86, 41.72], [4.37, 7.9, 38.38], [0.78, 8.67, 38.38], [0.79, 8.66, 35.13], [4.37, 7.89, 35.13], [4.38, 7.99, 31.87], [0.79, 8.76, 31.86], [0.83, 8.7, 28.61], [4.41, 7.93, 28.59], [3.18, 5.68, 45.06], [4.37, 6.45, 45.06], [4.37, 6.39, 41.72], [3.18, 5.62, 41.72], [3.17, 5.65, 38.38], [4.37, 6.42, 38.38], [4.37, 6.42, 35.13], [3.17, 5.65, 35.13], [3.18, 5.75, 31.86], [4.38, 6.52, 31.86], [4.41, 6.45, 28.58], [3.22, 5.68, 28.57], [1.99, 7.92, 45.06], [3.18, 8.69, 45.06], [3.18, 8.63, 41.72], [1.98, 7.86, 41.72], [1.98, 7.9, 38.38], [3.17, 8.67, 38.38], [3.17, 8.66, 35.13], [1.98, 7.89, 35.13], [1.99, 7.99, 31.86], [3.18, 8.76, 31.87], [3.22, 8.7, 28.65], [2.02, 7.93, 28.66], [0.79, 5.68, 45.06], [1.99, 6.45, 45.06], [1.98, 6.39, 41.72], [0.79, 5.62, 41.72], [0.78, 5.65, 38.38], [1.98, 6.42, 38.38], [1.98, 6.42, 35.13], [0.79, 5.65, 35.13], [0.79, 5.75, 31.86], [1.99, 6.52, 31.86], [2.02, 6.45, 28.59], [0.83, 5.68, 28.56], [4.37, 3.44, 45.06], [0.79, 4.21, 45.06], [0.79, 4.14, 41.72], [4.37, 3.37, 41.72], [4.37, 3.41, 38.38], [0.78, 4.18, 38.38], [0.79, 4.17, 35.13], [4.37, 3.4, 35.13], [4.38, 3.51, 31.86], [0.79, 4.28, 31.86], [0.83, 4.2, 28.55], [4.41, 3.44, 28.54], [3.18, 1.19, 45.06], [4.37, 1.96, 45.06], [4.37, 1.9, 41.72], [3.18, 1.13, 41.72], [3.17, 1.17, 38.38], [4.37, 1.94, 38.38], [4.37, 1.93, 35.13], [3.17, 1.16, 35.13], [3.18, 1.26, 31.86], [4.38, 2.03, 31.86], [4.41, 1.97, 28.56], [3.22, 1.19, 28.64], [1.99, 3.44, 45.06], [3.18, 4.21, 45.06], [3.18, 4.14, 41.72], [1.98, 3.37, 41.72], [1.98, 3.41, 38.38], [3.17, 4.18, 38.38], [3.17, 4.17, 35.13], [1.98, 3.4, 35.13], [1.99, 3.51, 31.86], [3.18, 4.28, 31.86], [3.22, 4.2, 28.55], [2.02, 3.44, 28.59], [0.79, 1.19, 45.06], [1.99, 1.96, 45.06], [1.98, 1.9, 41.72], [0.79, 1.13, 41.72], [0.78, 1.17, 38.38], [1.98, 1.94, 38.38], [1.98, 1.93, 35.13], [0.79, 1.16, 35.13], [0.79, 1.26, 31.86], [1.99, 2.03, 31.86], [2.03, 1.97, 28.59], [0.83, 1.19, 28.54]], "largest_force_eV_per_A": 0.037}, "run_times": ["structure search with the learned potential PET-MAD and D3 (156 atoms): 531 s on 16 vCPUs (Intel Xeon).", "r²SCAN+rVV10 potentials and edges of a bulk crystal in our DFT code, 2 runs (4 to 12 atoms): 3 to 5 s each on 16 vCPUs (AMD EPYC).", "HSE06 band edges of a bulk crystal in our DFT code, 2 runs (4 to 12 atoms): 4 to 10 s each on 16 vCPUs (AMD EPYC).", "r²SCAN+rVV10 relaxation of a slab in our DFT code, 3 runs (60 to 156 atoms): 30 to 177 s each on 16 vCPUs (AMD EPYC, Intel Xeon).", "r²SCAN+rVV10 single point of a slab in our DFT code, 3 runs (60 to 156 atoms): 33 to 154 s each on 16 vCPUs (AMD EPYC)."]}